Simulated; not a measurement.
{"subject": "Segregation of H to the (11-21)[1-100] symmetric tilt boundary of Ru (hcp)", "series": ["Guests at the (11-21)[1-100] symmetric tilt boundary of Ru (hcp), in which the guest changes", "H at the grain boundaries of Ru (hcp), in which the boundary changes", "H at the (11-21)[1-100] symmetric tilt boundary of hcp metals, in which the host changes"], "method": "Plane-wave PAW r²SCAN, at a cutoff of 510 eV, with no spin–orbit coupling, zero-point energy or entropy. The periodic cell has 160 sites and one guest for every 0.84 nm² of the boundary, 9.4 Å from its images. Its size is fixed, and its second boundary, whose atoms are held, is 12.9 Å away. The learned potential PET-MAD proposed forms at the boundary from 58 starts. r²SCAN relaxed 10 of those forms, mostly the likeliest to be lowest. The perfect crystal, in a cell of 96 sites, was searched likewise. The starts had the guest both on sites and in holes, and an atom that it replaces goes to the perfect crystal. A guest beside a vacancy wasn't tried, and a large one may lie lower there. Relaxations ran to 0.015 eV/Å, looser than the program's default, on 5 k-points with a Gaussian smearing of 0.25 eV. Each energy is a single point on 29 k-points, at a smearing of 0.15 eV, with a search for lower electronic states, extrapolated to no smearing. In those the program solves a few k-points and interpolates to the rest, which isn't its default, and the search's trials take a coarser mesh. The other cells' meshes are about as dense. The other methods are such single points on r²SCAN's lowest structures, scaled to their own volume of Ru: PBEsol (480 eV, lengths × 0.9954) and RPBE (480 eV, lengths × 1.0116). Neighbours are an element's atoms up to 1.25 times as far as its nearest. A segregation energy is a form's energy less that of the guest's lowest form in the perfect crystal, so a negative one means that the boundary binds it. Whether the guest would dissolve or precipitate isn't tested.", "known_errors": "In our tests on 14 cases in metals, twice the area moved the lowest segregation energy by 0.04 eV on average (6% of the mean size, and at most 0.20 eV), and the change in the work of separation by 0.05 eV on average (5% of the mean size, and at most 0.39 eV). Harder searches on other potentials found a form over 0.05 eV lower, in the bulk or at the boundary, in none of 40 random cases, and on the faces in 1 of 40.", "lab_check": "This sort missed its lab check, of segregation energies in metals. Differences between guests' enthalpies in one metal were off by 0.43 eV, or 139% of their measured size. The median of three of our higher-energy boundaries stood for a polycrystal. Ours is the lowest site's energy at 0 K, while a measurement is made hot, and averages over many sites.", "clean_boundary": {"method": "r²SCAN", "crystal": "hcp", "disorientation_deg": 35.21, "energy_J_m2": 0.995, "excess_volume_A": 0.05, "work_of_separation_J_m2": 6.13, "roomiest_hole_radius_A": 1.89, "roomiest_hole_radius_in_the_bulk_A": 1.89, "repeat_in_coincidence_cells": 1, "found_by": "A search of 2,897 trials on interatomic potentials, ranked by the learned PET-MAD, varied the grains' slide, the boundary's number of atoms and its repeat, at the crystal's composition. r²SCAN relaxed the lowest candidates, and this is the lowest of those that ended soundly, or the simplest that ties with it."}, "in_the_perfect_crystal": [{"form": "interstitial", "r²SCAN": {"nearest_site_of_the_clean_cell_A": 1.89, "guest_to_neighbours_A": {"Ru": [1.93, 1.93, 1.93, 1.93, 1.93, 1.93]}, "guest_Voronoi_volume_A3": 7.2, "largest_move_of_the_host_A": 0.04, "guest_Bader_charge_e": -0.23}}, {"form": "interstitial", "r²SCAN": {"nearest_site_of_the_clean_cell_A": 1.63, "guest_to_neighbours_A": {"Ru": [1.73, 1.73, 1.74, 1.74]}, "guest_Voronoi_volume_A3": 8.0, "largest_move_of_the_host_A": 0.1, "guest_Bader_charge_e": -0.28, "above_the_lowest_eV": 0.48}}], "at_the_boundary": [{"form": "interstitial, 0.9 Å from the plane", "such_places_per_nm2": 9.55, "r²SCAN": {"nearest_site_of_the_clean_cell_A": 1.81, "guest_to_neighbours_A": {"Ru": [1.86, 1.88, 1.96, 1.99, 1.99, 1.99]}, "guest_Voronoi_volume_A3": 7.4, "largest_move_of_the_host_A": 0.06, "guest_Bader_charge_e": -0.22, "segregation_energy_eV": 0.01}}, {"form": "interstitial, 1.6 Å from the plane", "such_places_per_nm2": 9.55, "r²SCAN": {"nearest_site_of_the_clean_cell_A": 1.85, "guest_to_neighbours_A": {"Ru": [1.9, 1.91, 1.91, 1.94, 1.95, 1.96]}, "guest_Voronoi_volume_A3": 7.2, "largest_move_of_the_host_A": 0.06, "guest_Bader_charge_e": -0.23, "segregation_energy_eV": 0.03}}, {"form": "interstitial, 3.6 Å from the plane", "such_places_per_nm2": 9.55, "r²SCAN": {"nearest_site_of_the_clean_cell_A": 1.87, "guest_to_neighbours_A": {"Ru": [1.93, 1.93, 1.93, 1.93, 1.94, 1.94]}, "guest_Voronoi_volume_A3": 7.2, "largest_move_of_the_host_A": 0.05, "guest_Bader_charge_e": -0.23, "segregation_energy_eV": 0.04}}, {"form": "interstitial, 0.2 Å from the plane", "such_places_per_nm2": 9.55, "r²SCAN": {"nearest_site_of_the_clean_cell_A": 1.73, "guest_to_neighbours_A": {"Ru": [1.82, 1.83, 1.92, 1.96, 2.08]}, "guest_Voronoi_volume_A3": 7.8, "largest_move_of_the_host_A": 0.11, "guest_Bader_charge_e": -0.22, "segregation_energy_eV": 0.05}}, {"form": "interstitial, 2.3 Å from the plane", "such_places_per_nm2": 9.55, "r²SCAN": {"nearest_site_of_the_clean_cell_A": 1.84, "guest_to_neighbours_A": {"Ru": [1.89, 1.9, 1.92, 1.92, 1.96, 1.97]}, "guest_Voronoi_volume_A3": 7.2, "largest_move_of_the_host_A": 0.05, "guest_Bader_charge_e": -0.23, "segregation_energy_eV": 0.05}}, {"form": "interstitial, 2.9 Å from the plane", "such_places_per_nm2": 9.55, "r²SCAN": {"nearest_site_of_the_clean_cell_A": 1.84, "guest_to_neighbours_A": {"Ru": [1.91, 1.92, 1.93, 1.93, 1.94, 1.95]}, "guest_Voronoi_volume_A3": 7.2, "largest_move_of_the_host_A": 0.07, "guest_Bader_charge_e": -0.23, "segregation_energy_eV": 0.05}}], "lowest_form": {"segregation_energy_eV": {"r²SCAN": 0.01, "PBEsol": 0.01, "RPBE": 0.01}, "agreement": "In r²SCAN, PBEsol and RPBE the value is within 0.05 eV of zero."}, "cohesion": {"method": "The cell is parted at the weakest cut that was found for the clean boundary (others may be as weak) by 13 Å of vacuum, with a dipole correction, and relaxed. The change in the work of separation is the guest's energy on the faces less that in its lowest form at the boundary (Rice and Wang's measure), so a positive one strengthens it and a negative one embrittles it. This is ideal brittle parting, with no plasticity, and it matters only as far as the guest gathers there. r²SCAN relaxed 3 of the potential's forms on the faces.", "lab_check": "This sort passed its lab check, of the sign of a guest's effect on cohesion in metals. Most of those measurements are loose, and the size of the change is unchecked.", "doubts": ["Some of these results are doubtful; see the notes after them."], "with_the_guest_in_its_lowest_form_on_or_just_under_either_face": {"form": "added, 0.9 Å beyond the outermost plane of a face", "r²SCAN": {"guest_to_neighbours_A": {"Ru": [1.77, 1.83]}, "largest_move_of_the_host_A": 0.05, "guest_Bader_charge_e": -0.3, "change_in_work_function_eV": 0.1, "segregation_energy_eV": -0.99}, "change_in_work_of_separation_eV_per_guest": {"r²SCAN": -1.01, "PBEsol": -0.92, "RPBE": -0.94}, "at_this_coverage": {"r²SCAN": {"J_m2": -0.19, "percent_of_the_clean_work": -3.2}}, "agreement": "The methods agree on the sign. In r²SCAN, PBEsol and RPBE it lowers the work of separation of the boundary. They span 0.09 eV, or 9% of the largest."}, "with_the_guest_left_where_that_cut_finds_it": "the same form", "notes_on_the_results": {"doubts": ["In r²SCAN, on the faces, the cell without the guest is magnetic, which may be an artefact."]}}, "structure": {"about": "The lowest form at the boundary, relaxed in r²SCAN, in Å, from the guest outwards. The boundary is normal to z.", "cell": [[9.367, 0.0, 0.0], [-4.684, 8.943, 0.0], [0.0, 0.0, 25.881]], "atoms": "H 0.00 0.00 0.00; Ru 0.61 1.44 0.99; Ru -0.73 -1.39 -1.03; Ru 1.71 -0.93 0.25; Ru -0.42 -0.94 1.70; Ru -1.60 1.12 -0.40; Ru 0.80 0.71 -1.69; Ru -1.87 1.11 2.30; Ru -3.04 -0.94 0.23; Ru 1.60 -1.76 -2.30; Ru -1.53 0.27 -2.95; Ru 3.15 1.10 -0.40; Ru 0.79 -3.38 -0.39; Ru -0.69 3.55 0.22; Ru -1.71 -3.07 0.94; Ru -0.74 2.72 -2.31; Ru 1.64 3.11 -0.99; Ru 0.47 0.70 3.57; Ru 1.95 -1.35 2.90; Ru 2.80 1.11 2.29; Ru 0.46 -3.38 2.29; Ru -2.72 -1.35 2.90; Ru -3.08 -1.75 -2.30; Ru -0.75 -2.17 -3.60; Ru -0.38 3.12 2.90; Ru -3.91 0.70 -1.66; Ru 3.15 0.27 -2.94; Ru 0.81 -0.14 -4.24; Ru 3.98 -1.36 -1.01; Ru -4.04 1.41 0.94; Ru 2.97 -3.07 0.95; Ru 1.94 3.56 1.67; Ru -1.56 -3.79 -1.67; Ru -3.05 3.12 -1.01; Ru 1.59 2.30 -3.60; Ru -0.35 -1.74 4.20; Ru 4.25 -0.92 1.66; Ru -2.75 3.55 1.67; Ru 3.12 -3.77 -1.67; Ru 0.81 -4.20 -2.95; Ru -1.91 0.27 4.84; Ru -3.09 2.30 -3.60; Ru -0.75 1.89 -4.89; Ru 2.00 2.73 4.20; Ru -1.87 -3.77 3.56; Ru -4.22 0.70 3.56; Ru 2.78 0.27 4.84; Ru -2.69 2.73 4.20; Ru -3.87 -0.14 -4.25; Ru 1.60 -2.58 -4.89; Ru 3.93 -2.17 -3.60; Ru -1.53 -0.55 -5.53; Ru 2.81 -3.77 3.56; Ru -0.34 2.30 5.49; Ru 0.44 -0.14 6.14; Ru 2.00 -2.17 5.49; Ru -1.53 4.33 -4.25; Ru 4.33 -1.75 4.20; Ru -3.09 -2.58 -4.89; Ru 3.15 -0.55 -5.53; Ru 0.44 -4.20 4.84; Ru -5.36 3.54 0.23; Ru 5.47 -3.38 -0.39; Ru -2.68 -2.17 5.49; Ru -5.43 2.72 -2.31; Ru 1.59 1.49 -6.16; Ru 5.15 -3.36 2.29; Ru -5.07 3.12 2.89; Ru 0.81 3.92 -5.53; Ru -0.75 -2.99 -6.17; Ru 0.81 -0.96 -6.81; Ru -3.09 1.49 -6.16; Ru -0.35 -2.58 6.79; Ru 2.00 1.89 6.78; Ru -4.24 -0.14 6.14; Ru 5.50 -4.20 -2.94; Ru -2.69 1.89 6.78; Ru -5.43 1.89 -4.89; Ru -0.75 1.07 -7.46; Ru -1.90 -0.55 7.42; Ru -1.90 4.33 6.14; Ru -5.03 2.30 5.49; Ru -3.88 3.92 -5.53; Ru -1.53 3.52 -6.81; Ru -3.87 -0.95 -6.81; Ru 3.94 -2.99 -6.16; Ru 2.78 -0.55 7.42; Ru 5.12 -4.20 4.84; Ru -0.35 1.49 8.06; Ru 1.59 -3.40 -7.46; Ru -1.53 -1.37 -8.11; Ru 0.44 3.93 7.42; Ru 4.34 -2.58 6.78; Ru 3.93 1.07 -7.46; Ru -6.21 4.33 -4.25; Ru 0.81 3.11 -8.11; Ru 0.44 -0.95 8.70; Ru 3.16 -1.37 -8.11; Ru 2.00 -2.98 8.06; Ru 1.60 0.65 -8.75; Ru -2.69 -2.98 8.06; Ru -3.09 0.65 -8.75; Ru -4.24 3.92 7.42; Ru -3.87 3.11 -8.11; Ru -0.75 -3.82 -8.75; Ru -1.90 3.52 8.70; Ru 0.78 -1.79 -9.39; Ru -5.03 1.49 8.06; Ru 2.00 1.08 9.35; Ru -2.68 1.08 9.35; Ru 2.78 3.52 8.70; Ru -6.22 3.52 -6.81; Ru -1.56 2.68 -9.39; Ru -0.34 -3.40 9.35; Ru -6.59 4.33 6.14; Ru -0.71 0.26 -10.05; Ru 5.12 -0.95 8.70; Ru 3.12 2.68 -9.39; Ru -1.91 -1.36 10.00; Ru 6.28 -3.40 -7.46; Ru 3.94 -3.82 -8.75; Ru 2.78 -1.36 10.00; Ru 0.44 3.11 10.00; Ru -0.35 0.65 10.64; Ru 3.98 0.26 -10.05; Ru 4.34 -3.39 9.35; Ru 0.78 2.28 -10.66; Ru -1.56 -2.20 -10.66; Ru 5.46 -1.79 -9.39; Ru 1.63 -4.21 -10.05; Ru -4.25 3.11 10.00; Ru 3.13 -2.20 -10.66; Ru 1.66 -0.17 -11.27; Ru 0.47 -1.79 11.28; Ru 2.00 -3.82 10.64; Ru 4.34 0.65 10.64; Ru -3.90 2.28 -10.66; Ru -3.02 -0.17 -11.27; Ru -1.87 2.68 11.28; Ru 2.81 2.68 11.28; Ru -0.68 4.30 -11.27; Ru 1.96 0.26 11.94; Ru -2.72 0.26 11.94; Ru 0.63 -2.50 -11.99; Ru -1.72 1.97 -11.99; Ru 2.97 1.97 -11.99; Ru 5.15 -1.79 11.28; Ru 6.32 -4.21 -10.05; Ru -0.38 -4.21 11.94; Ru -0.41 -0.17 -12.72; Ru 0.47 2.28 12.55; Ru -1.87 -2.20 12.55; Ru 2.81 -2.20 12.55; Ru 6.68 -3.82 10.64; Ru -5.37 4.30 -11.27; Ru 5.31 -2.50 -11.99; Ru 4.30 -4.21 11.94; Ru 4.28 -0.17 -12.72; Ru -4.22 2.28 12.55; Ru 1.93 4.30 -12.72; Ru -2.75 4.30 -12.72"}, "run_times": ["relaxations with the learned potential PET-MAD, which propose the guest's sites, 3 runs (96 to 160 atoms): 67 to 421 s each on 16 vCPUs (AMD EPYC).", "r²SCAN relaxation, 4 runs (96 to 97 atoms): 80 to 217 s each on 8 vCPUs (AMD EPYC).", "r²SCAN single point, with a search for lower electronic states, in the DFT code, 3 runs (96 to 97 atoms): 664 to 956 s each on 8 vCPUs (AMD EPYC).", "PBEsol stresses of the perfect crystal, for its lattice, in the DFT code (2 atoms): 13 s on 16 vCPUs (AMD EPYC).", "PBEsol single point, with a search for lower electronic states, in the DFT code, 2 runs (96 to 97 atoms): 562 to 578 s each on 8 vCPUs (AMD EPYC).", "RPBE stresses of the perfect crystal, for its lattice, in the DFT code (2 atoms): 13 s on 16 vCPUs (AMD EPYC).", "RPBE single point, with a search for lower electronic states, in the DFT code, 2 runs (96 to 97 atoms): 537 to 588 s each on 8 vCPUs (AMD EPYC, Intel Xeon).", "r²SCAN relaxation, 12 runs (160 to 161 atoms): 14 to 135 s each on one H100.", "r²SCAN relaxation, 8 runs (160 to 161 atoms): 13 to 85 s each on one H200.", "r²SCAN single point, with a search for lower electronic states, in the DFT code, 7 runs (160 to 161 atoms): 61 to 305 s each on one H100.", "r²SCAN single point, with a search for lower electronic states, in the DFT code, 6 runs (160 to 161 atoms): 62 to 270 s each on one H200.", "PBEsol single point, with a search for lower electronic states, in the DFT code, 2 runs (160 to 161 atoms): 30 to 31 s each on one H100.", "RPBE single point, with a search for lower electronic states, in the DFT code, 3 runs (160 to 161 atoms): 32 to 57 s each on one H200.", "PBEsol single point, with a search for lower electronic states, in the DFT code, 2 runs (160 to 161 atoms): 47 to 49 s each on one H200.", "RPBE single point, with a search for lower electronic states, in the DFT code (160 atoms): 65 s on one H100."]}